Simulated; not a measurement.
{"reaction": "Mo(MeCp)(CO)(NO) + Si(OH)(NH2)3 → MoH(OSi(NH2)3)(MeCp)(CO)(NO)", "site": "Si(OH)(NH2)3 stands for a silanol on nitride. The surface is silicon nitride.", "fragment": "Mo(MeCp)(CO)(NO) is a fragment of the precursor Mo(MeCp)(CO)2(NO), and the cost of making it is left out.", "what": "Oxidative addition. It breaks H–O, and makes Mo–H and Mo–O.", "abbreviations": {"MeCp": "methylcyclopentadienyl, C6H7"}, "about": "In area-selective deposition, unwanted growth often starts at a few sites or flaws of the surface that should stay bare. This is one first reaction at such a site, of a precursor, a fragment of one, an inhibitor, a co-reactant or a by-product. The second reactant is a small molecule that stands for one site of a surface, and its other groups only cap the bonds that would go on into the solid. It's free in the gas, so it lacks the solid's stiffness, crowding and neighbouring sites, and a cap that bends round and binds can set a value or a trend. Each molecule is taken as a monomer, though some dimerise, as many of Al's do. The entropies and rates are those of two free molecules, so they don't give a chance of sticking to a surface. The reaction was listed by rule, so the same pair may react faster in another way, and its molecules may never have been made. A complex may be held by a cap, and needn't be the lowest. Formulas show which atoms were joined at the start, and no multiple bonds.", "method": {"program": "PySCF 2.15.1, in Gaussian basis sets with density fitting. Elements beyond Kr have scalar-relativistic core potentials, and lighter ones no relativity.", "search": "The learned potential OrbMol-v2 searched each molecule's shapes, conformers and spins. It sought the path from random guesses with the bonds half made, and by drawing the free molecules together, and followed each saddle down on both sides. Isomers of one complex are taken to interconvert freely.", "structures": "The lowest few forms of each molecule and the lowest path's saddles were relaxed in ωB97X-D3(BJ), in def2-TZVP with def2-SVP on C and H. So were that path's intermediates, and the reactants' complex and the deepest one where the potential binds them by over 34 kJ/mol, in one whole spin. That functional also gave the harmonic vibrations (by finite differences), the dipoles, the Mayer bond orders and the Hirshfeld charges, whose free atoms are spherical, spin-restricted Hartree–Fock ones.", "energies": "Single points on those structures in def2-TZVPD, with no counterpoise correction. ωB97M-V is the main method, and each molecule has the spin that is lowest in it. Open shells are unrestricted, and so is a singlet saddle, pair's complex or molecule with a partly filled d shell, where ωB97X-D3(BJ) finds that lower. Those states were tested for stability only in that functional, from which the others start. The d⁰ molecules of Cr, Ru and Os were tested too, unless a doubt says otherwise, but are taken as open shells only where all four functionals prefer that by 8 kJ/mol or more, since exact exchange favours it. Other singlet molecules are restricted and untested. r²SCAN has no exact exchange, and usually puts barriers too low. Spin–orbit coupling is left out, but for the levels of free O, OH and halogen atoms, which are from separate first-order PBE0 runs in our DFT code.", "thermal_terms": "Ideal gases at 1 bar, of rigid rotors with unscaled harmonic vibrations, each in one conformer. The entropy of modes under about 100 cm⁻¹ is damped by Grimme's formula. All the methods share these terms.", "rates": "Transition-state theory from the free reactants over each saddle, with Eckart's tunnelling. That is in series with their meeting, as hard spheres 5 Å across, and with the products' parting, by detailed balance with such a meeting (or for a single product, with its falling apart at kT/h). They're forward rates, in the limit of high pressure, with any complex in a steady state. An error of 10 kJ/mol changes one eightfold at 300 °C. The shared entropies' error can be tenfold too, and isn't in the spread."}, "known_errors": ["Against measurements on small molecules, ωB97M-V missed three of our five marks. Its reaction enthalpies are off by 7 kJ/mol on average (8%) in 27 cases with no transition metal, which passed, and by 20 (24%) in 14 with one, which missed. Its 16 rates of abstraction are off threefold on average, which passed. Its 12 other rates are off twentyfold, and their changes between like cases by 106%, which missed. The worst are its only two of transition metals: Ti(NMe2)4 with NH3 is ten million times too slow, for no known reason, and Fe(CO)4 with H2, which changes spin, 20,000 times too fast. Its 20 activation energies are off by 7 kJ/mol (42%), which missed. In that order CCSD(T), which lacks that Ti case, is off by 6%, 16%, elevenfold, eightfold and 21%. Four more cases have no calculated rate. Nearly all the rates are of silanes and germanes, and none is of Mo, W, Ru, Rh or Ir, nor of an exchange between centres, a silylation, an addition to an oxo or a transfer of O.", "In 47 random cases with a rate, most of them small, a separate search from other random starts gave one over ten times higher in 1 (2%), by 300,000 times, and over ten times lower in 2.", "DFT refines only the potential's lowest saddle for a stage, unless that fails. ", "No site's model was checked against a measurement on a surface. So a small difference between two sites may be chance."], "molecules": {"Mo(MeCp)(CO)(NO)": {"spin": "singlet", "other_spins_over_it_kJ_mol": {"triplet": {"ωB97M-V": 20.3, "PW6B95-D3(BJ)": 29.6, "PBE0-D3(BJ)": 20.4, "r²SCAN-D4": 22.7}}, "charges_e": ["Mo +0.43"], "dipole_D": 4.03, "symmetry_number": 1}, "Si(OH)(NH2)3": {"spin": "singlet", "reacting_bonds": ["H–O 0.96 Å, order 0.94"], "dipole_D": 1.44, "symmetry_number": 1}, "MoH(OSi(NH2)3)(MeCp)(CO)(NO)": {"spin": "singlet", "reacting_bonds": ["Mo–H 1.69 Å, order 0.78", "Mo–O 2.02 Å, order 0.74"], "charges_e": ["Mo +0.52"], "dipole_D": 2.98, "symmetry_number": 1}}, "the_parted_bond_in_the_product": "H–O 3.47 Å, order 0.00", "reaction_enthalpy_at_298_K_kJ_mol": {"ωB97M-V": -111.1, "PW6B95-D3(BJ)": -102.7, "PBE0-D3(BJ)": -103.2, "r²SCAN-D4": -120.2, "range": "17.5 kJ/mol, 16% of their mean size", "signs": "agree"}, "of_which_zero_point_kJ_mol": -2.0, "reaction_entropy_at_298_K_J_mol_K": -198.2, "ωB97M-V_reaction_free_energy_at_1_bar_kJ_mol": {"100 °C": -36.0, "200 °C": -14.7, "300 °C": 6.8, "400 °C": 28.2}, "paths": [{"whole_spin": "singlet", "tries": 336, "path": "The lowest found. A lower one may exist.", "stages": [{"saddle_between": "the reactants' complex and the product, by descents on the potential, whose saddle is like this one", "imaginary_mode_cm-1": "1340i", "enthalpy_over_the_free_reactants_at_298_K_kJ_mol": {"ωB97M-V": -17.0, "PW6B95-D3(BJ)": -20.7, "PBE0-D3(BJ)": -30.5, "r²SCAN-D4": -46.0, "range": "29.0 kJ/mol, 102% of their mean size", "signs": "agree"}, "of_which_zero_point_kJ_mol": -8.5, "entropy_at_298_K_J_mol_K": -193.9, "parting": ["H–O 1.40 Å, order 0.26"], "forming": ["Mo–H 1.74 Å, order 0.46", "Mo–O 2.13 Å, order 0.48"], "other_bonds_between_the_two": ["C–H 1.70 Å, order 0.23"], "charge_on_the_first_reactants_atoms_e": 0.14, "structure_Å": "Mo 0.00 0.00 0.00; C 0.69 2.46 2.29; H 1.76 2.23 2.17; H 0.32 1.85 3.13; H 0.60 3.52 2.56; C -0.08 2.16 1.04; C -1.40 1.65 0.98; H -2.04 1.42 1.83; C -1.75 1.49 -0.41; H -2.70 1.13 -0.79; C -0.64 1.90 -1.19; H -0.58 1.90 -2.27; C 0.40 2.31 -0.29; H 1.38 2.68 -0.57; C -1.20 -1.52 -0.01; O -1.95 -2.40 -0.03; N 0.99 -0.70 -1.29; O 1.62 -1.02 -2.22; N 3.56 0.14 0.54; H 3.96 1.01 0.82; H 3.57 -0.01 -0.46; Si 2.67 -0.84 1.62; N 3.25 -0.44 3.18; H 2.62 -0.52 3.96; H 4.19 -0.68 3.45; N 2.84 -2.43 0.99; H 3.71 -2.75 0.60; H 2.27 -3.19 1.31; O 1.05 -0.57 1.76; H 0.07 -1.34 1.11"}], "lowest_complexes_found": [{"what": "the reactants' complex", "enthalpy_over_the_free_reactants_at_298_K_kJ_mol": {"ωB97M-V": -162.3, "PW6B95-D3(BJ)": -155.5, "PBE0-D3(BJ)": -162.7, "r²SCAN-D4": -162.9, "range": "7.4 kJ/mol, 5% of their mean size", "signs": "agree"}, "entropy_at_298_K_J_mol_K": -204.1, "parting": ["H–O 0.97 Å, order 0.90"], "forming": ["Mo–H 3.45 Å, order 0.00", "Mo–O 3.70 Å, order 0.02"], "other_bonds_between_the_two": ["Mo–N 2.24 Å, order 0.44"], "charge_on_the_first_reactants_atoms_e": -0.15}]}], "rates": {"°C": [100, 200, 300, 400], "log10_rate_constant_cm3_per_molecule_and_s": {"ωB97M-V": [-14.3, -14.8, -15.1, -15.2], "PW6B95-D3(BJ)": [-13.8, -14.4, -14.7, -15.0], "PBE0-D3(BJ)": [-12.4, -13.3, -13.8, -14.2], "r²SCAN-D4": [-10.3, -11.6, -12.4, -13.0], "range": [4.0, 3.2, 2.7, 2.2]}, "ωB97M-V_log10_chance_per_collision": [-4.8, -5.3, -5.6, -5.8], "ωB97M-V_limited_at_300_°C_by": "a saddle", "ωB97M-V_tunnelling_factor_at_the_highest_saddle": [1.0, 1.0, 1.0, 1.0]}, "doubts": ["Some of these results are doubtful; see the notes after them."], "notes_on_the_results": {"doubts": ["Its highest saddle lies below the free reactants in electronic energy, where transition-state theory overstates the rate. No barrier was sought on the way into the complex before it.", "The product's values are for its lowest isomer, whose new ligands are 139° apart. The path may end in a higher isomer that has them side by side, and no way between the two was sought."]}, "run_times": ["search over shapes, conformers and spins, with the learned potential OrbMol-v2, 2 runs (12 to 18 atoms): 25 to 96 s each on 4 vCPUs (Intel Xeon).", "ωB97X-D3(BJ) relaxations and vibrations, and single points in four functionals, in PySCF (18 atoms): 7,595 s on 16 vCPUs (AMD EPYC).", "ωB97X-D3(BJ) relaxations and vibrations, and single points in four functionals, in PySCF (12 atoms): 212 s on 8 vCPUs (AMD EPYC).", "search over shapes, conformers and spins, with the learned potential OrbMol-v2 (30 atoms): 704 s on 16 vCPUs (AMD EPYC).", "ωB97X-D3(BJ) relaxations and vibrations, and single points in four functionals, in PySCF, 2 runs (30 atoms): 7,186 to 11,643 s each on 32 vCPUs (AMD EPYC, Intel Xeon).", "search for a reaction's path, with the learned potential OrbMol-v2, 3 runs (30 atoms): 1,270 to 1,643 s each on 16 vCPUs (AMD EPYC).", "ωB97X-D3(BJ) saddle search and vibrations, and single points in four functionals, in PySCF (30 atoms): 4,871 s on 32 vCPUs (AMD EPYC).", "ωB97X-D3(BJ) relaxation of a complex, its vibrations, and single points in four functionals, in PySCF (30 atoms): 4,874 s on 32 vCPUs (AMD EPYC)."]}